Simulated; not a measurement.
{"material": "Pna2₁ MgGeN₂(100) on I4₁/amd TbAsO₄(110)", "family": "junctions of semiconductors and insulators", "design": {"substrate": "TbAsO4", "film": "MgGeN2", "fit": 1}, "method": "One abrupt interface between two stoichiometric slabs in vacuum, at 0 K, with the film strained to the substrate. Indices are on the axes of each space group's standard setting. Each crystal was relaxed beforehand in r²SCAN+rVV10 in VASP. The learned potential PET-MAD ranked its faces and endings, and with D3 chose the arrangement, and but for magnetic metals and some other magnets set the film's thinning and inner displacements and each slab's far face, which DFT holds as they are. r²SCAN+rVV10 in our DFT code (PAW, 480 eV, dipole correction) relaxed up to 6 Å on each side of the interface, and the same atoms of each slab alone, for up to three pairs of endings. The values are those of the pair with the highest work of separation less the cost of its two cuts, which is the potential's less what the bare slabs gain in DFT. Band edges are those of the unstrained bulk crystals in HSE06, plus any spin–orbit shift from r²SCAN in VASP, lined up by the atoms' potentials in each slab's middle, and followed to the interface along any field there.", "check_against_measurements": {"summary": "The valence offsets were compared with published measurements on 103 pairs, whatever face was measured, and the conduction offsets on 40, many of them derived from measured gaps. They were 0.91 and 0.93 eV off (root mean square). Half of the valence offsets were within 0.38 eV, but 19 missed by over 1 eV, and the worst by 3.9 eV. Sorted afterwards, those with a face that is said to be made neutral by a partly filled plane, or with a warning of a field, did no better than predicting no change, and those with a gap of over 6 eV were about 1.2 eV off. The work and the dipole are unchecked. About a fifth of the library was added after this comparison: most of its magnets, ordered alloys and semimetals, every crystal of over 24 atoms, and those with Pr, Nd or a noble gas.", "properties": {"valence offset": {"bar": "missed, with a mean error in a change of 0.92 eV, against a bar of 0.35 and 1.76 for predicting no change", "least_change_taken_as_resolved": "0.95 eV"}, "conduction offset": {"bar": "missed, with a mean error in a change of 0.70 eV, against a bar of 0.35 and 1.42 for predicting no change", "least_change_taken_as_resolved": "0.95 eV"}}}, "known_limit": "Where our DFT code holds a lanthanide's 4f shell in the core, it uses pslibrary's PAW files with an added f projector. That projector was set by agreement with VASP, so a repeat in VASP isn't wholly independent.", "warnings": ["The 4f electrons of Tb are held in the core, as for a trivalent atom, by pslibrary's PAW files with an added f projector that was set by agreement with VASP.", "Nothing tests how far the two crystals would react in time, or whether this interface could be grown. Other faces, endings or oxygen contents can give very different values."], "caution": "Some of these results are doubtful; see the notes after them.", "substrate": {"formula": "TbAsO4", "space_group": "I4_1/amd", "lattice_lengths_A": [7.066, 7.066, 6.319], "face": "(110)", "cells_in_the_ending": 1, "outer_planes_before_relaxing": "O₂, TbAs at 0.9 Å, O₂ at 1.8 Å, O₂ at 2.5 Å", "on_the_relaxed_bare_face": "each element's outermost atom lies at a depth of 0.0 Å for O, 0.8 Å for As and 1.1 Å for Tb", "hse06_gap_eV": 6.0, "r2scan_rvv10_gap_without_spin_orbit_coupling_eV": 4.71, "spin_orbit_coupling_included": true, "bare_ionisation_energy_eV": 9.16, "bare_electron_affinity_eV": 3.16}, "film": {"formula": "MgGeN2", "space_group": "Pna2_1", "lattice_lengths_A": [5.491, 6.593, 5.162], "face": "(100)", "cells_in_the_ending": 1, "outer_planes_before_relaxing": "MgGeN₂, MgGeN₂ at 1.0 Å, MgGeN₂ at 2.9 Å", "on_the_relaxed_bare_face": "each element's outermost atom lies at a depth of 0.0 Å for N, 0.1 Å for Mg and 0.6 Å for Ge", "note": "The lattice lengths are the unstrained crystal's, and the bare levels the strained film's.", "hse06_gap_eV": 4.17, "r2scan_rvv10_gap_without_spin_orbit_coupling_eV": 3.33, "spin_orbit_coupling_included": true, "bare_ionisation_energy_eV": 6.31, "bare_electron_affinity_eV": 2.15}, "fit": "2 cells of MgGeN₂(100) on 2 of TbAsO₄(110), with [010] along [001], in 63.1 Å² and 208 atoms; the film is strained by −3.2% and −4.2% in the plane and +2.8% along its normal", "values": {"valence_offset_eV": 1.65, "conduction_offset_eV": -0.19, "work_of_separation_J_per_m2": 1.72, "shortest_distance_across_A": 1.74, "interface_dipole_eV": -1.2, "alignment": "straddling (type I), with the lower conduction edge in MgGeN₂ and the higher valence edge in MgGeN₂"}, "standard_errors": {}, "definitions": {"valence_offset_eV": "The film's valence edge less the substrate's.", "conduction_offset_eV": "The film's conduction edge less the substrate's.", "work_of_separation_J_per_m2": "The energy to part the interface into two relaxed slabs, with the film still strained.", "shortest_distance_across_A": "The shortest distance between an atom of the substrate and one of the film.", "interface_dipole_eV": "How far joining raises the film's levels against the substrate's, from where a common vacuum level puts them."}, "search": ["the learned potential PET-MAD, with D3's dispersion, relaxed 32 placings, and has a work of separation of 1.72 J/m² for this one", "TbAsO₄ ends, before relaxing and in one cell of its face, in O₂, TbAs at 0.9 Å, O₂ at 1.8 Å, O₂ at 2.5 Å", "MgGeN₂ ends, before relaxing and in one cell of its face, in MgGeN₂, MgGeN₂ at 1.0 Å, MgGeN₂ at 2.9 Å", "the potential has no spin, and was given Y in place of Tb"], "other_endings": [], "bonding": "shortest distance across 1.74 Å (Ge–O, the film's atom first); contacts within 1.17 times their covalent radii and 0.7 Å of both atoms' shortest: Ge–O 3.2 per nm² at 1.74–1.93 Å, N–As 3.2 per nm² at 1.82–2.02 Å, Mg–O 3.2 per nm² at 2.06 Å, N–Tb 3.2 per nm² at 2.24–2.45 Å", "structure": {"cell_A": [[3.377, 5.341, 0.0], [-8.446, 5.341, 0.0], [0.0, 0.0, 51.84]], "symbols": "O O Tb As O O O O Tb As O O O O Tb As O O O O Tb As O O O O Tb As O O O O Tb As O O O O Tb As O O O O Tb As O O O O Tb As O O O O Tb As O O O O Tb As O O O O Tb As O O O O Tb As O O O O Tb As O O O O Tb As O O O O Tb As O O N Mg Ge N N Ge Mg N N Mg Ge N N Ge Mg N N Mg Ge N N Ge Mg N N Mg Ge N N Ge Mg N N Mg Ge N N Ge Mg N N Mg Ge N N Ge Mg N N Mg Ge N N Ge Mg N N Mg Ge N N Ge Mg N N Mg Ge N N Ge Mg N N Mg Ge N N Ge Mg N N Mg Ge N N Ge Mg N N Mg Ge N N Ge Mg N N Mg Ge N N Ge Mg N N Mg Ge N N Ge Mg N", "substrate_atoms": 96, "positions_from_the_learned_potential_A": [[-3.83, 6.55, 6.61], [-1.22, 4.13, 6.6], [-5.49, 5.34, 7.68], [-1.27, 2.67, 7.44], [-5.2, 7.67, 8.4], [0.13, 3.02, 8.42], [-7.08, 5.76, 9.17], [2.01, 4.92, 9.18], [1.69, 2.67, 10.03], [-0.0, 0.0, 10.07], [-0.17, 1.41, 10.97], [-4.9, 9.27, 10.96], [0.6, 3.93, 11.62], [-5.66, 6.75, 11.62], [-1.27, 2.67, 12.53], [-5.49, 5.34, 12.53], [-0.94, 4.9, 13.44], [-4.13, 5.79, 13.44], [-5.4, 8.46, 14.12], [0.33, 2.23, 14.12], [0.0, 0.0, 15.03], [1.69, 2.67, 15.03], [1.51, 4.09, 15.94], [-6.58, 6.59, 15.94], [-3.62, 6.59, 16.62], [-1.45, 4.09, 16.62], [-5.49, 5.34, 17.53], [-1.27, 2.67, 17.53], [-5.16, 7.57, 18.44], [0.09, 3.11, 18.44], [-7.09, 5.79, 19.12], [2.02, 4.9, 19.12], [1.69, 2.67, 20.03], [0.0, 0.0, 20.03], [-0.17, 1.43, 20.9], [-4.9, 9.27, 20.94], [0.57, 3.97, 21.5], [-5.67, 6.77, 21.62], [-1.16, 2.63, 22.49], [-5.54, 5.34, 22.5], [-0.92, 4.91, 23.34], [-4.21, 5.8, 23.43], [-5.27, 8.61, 24.4], [0.53, 2.27, 23.89], [0.0, 0.21, 24.89], [1.68, 2.78, 25.16], [0.95, 4.36, 25.38], [-6.33, 6.42, 25.4], [-1.3, 1.21, 6.61], [-3.76, 9.47, 6.6], [0.42, 5.34, 7.68], [-3.8, 8.01, 7.44], [-2.67, 2.33, 8.4], [-2.41, 8.36, 8.42], [-1.17, 5.76, 9.17], [-3.91, 4.92, 9.18], [-4.22, 2.67, 10.03], [-2.54, 5.34, 10.07], [-2.7, 6.75, 10.97], [-2.36, 3.93, 10.96], [-5.32, 3.93, 11.62], [0.25, 6.75, 11.62], [-3.8, 8.01, 12.53], [0.42, 5.34, 12.53], [-6.85, 4.9, 13.44], [1.78, 5.79, 13.44], [-2.87, 3.11, 14.12], [-2.2, 7.57, 14.12], [-2.53, 5.34, 15.03], [-4.22, 2.67, 15.03], [-4.4, 4.09, 15.94], [-0.67, 6.59, 15.94], [-1.09, 1.25, 16.62], [-3.98, 9.43, 16.62], [0.42, 5.34, 17.53], [-3.8, 8.01, 17.53], [-2.63, 2.23, 18.44], [-2.44, 8.46, 18.44], [-1.18, 5.79, 19.12], [-3.89, 4.9, 19.12], [-4.22, 2.67, 20.03], [-2.53, 5.34, 20.03], [-2.72, 6.74, 20.97], [-2.36, 3.93, 20.95], [-5.29, 3.89, 21.65], [0.21, 6.81, 21.62], [-3.89, 8.04, 22.58], [0.45, 5.35, 22.44], [-6.93, 4.85, 23.29], [1.86, 5.79, 23.22], [-3.19, 3.12, 24.37], [-2.27, 7.36, 24.5], [-2.53, 5.2, 24.72], [-1.08, 8.14, 25.41], [-5.27, 4.24, 25.85], [-1.13, 1.88, 25.89], [-1.04, 2.59, 45.24], [0.69, 1.59, 45.17], [2.29, 4.3, 44.65], [0.88, 5.27, 44.97], [-8.04, 5.14, 44.27], [-6.38, 4.28, 44.28], [-4.79, 6.82, 44.15], [-6.44, 8.01, 43.98], [-1.81, 1.34, 42.4], [-0.11, 0.17, 42.27], [1.51, 2.87, 42.16], [-0.07, 3.76, 42.16], [-7.13, 6.59, 41.39], [-5.65, 5.5, 41.37], [-3.91, 8.2, 41.28], [-5.7, 9.19, 41.18], [-1.06, 2.52, 39.56], [0.74, 1.52, 39.47], [2.37, 4.19, 39.39], [0.88, 5.25, 39.33], [-4.71, 10.43, 38.59], [-6.48, 4.21, 38.54], [-4.78, 6.83, 38.44], [-6.45, 8.03, 38.36], [-1.81, 1.35, 36.74], [-0.13, 0.15, 36.65], [1.54, 2.87, 36.56], [-0.06, 3.75, 36.51], [-7.14, 6.59, 35.77], [-5.66, 5.52, 35.71], [-3.91, 8.19, 35.62], [-5.71, 9.19, 35.54], [-1.06, 2.52, 33.92], [0.74, 1.52, 33.83], [2.37, 4.19, 33.74], [0.88, 5.25, 33.68], [-4.71, 10.43, 32.95], [-6.48, 4.21, 32.89], [-4.78, 6.83, 32.8], [-6.45, 8.03, 32.71], [-1.79, 1.35, 31.12], [-0.12, 0.14, 31.01], [1.56, 2.88, 30.91], [-0.04, 3.78, 30.89], [-7.14, 6.59, 30.12], [-5.66, 5.52, 30.1], [-3.88, 8.15, 29.9], [-5.66, 9.18, 29.89], [-1.11, 2.58, 28.39], [0.66, 1.49, 28.18], [2.37, 4.18, 28.1], [0.9, 5.3, 28.07], [-4.66, 10.35, 27.25], [-6.45, 4.15, 27.37], [-5.04, 6.71, 26.98], [-6.56, 8.05, 27.18], [-5.26, 5.26, 45.24], [-3.53, 4.26, 45.17], [-1.94, 6.97, 44.65], [-3.35, 7.94, 44.97], [-3.82, 2.47, 44.27], [-2.16, 1.61, 44.28], [-0.57, 4.15, 44.15], [-2.22, 5.34, 43.98], [-6.04, 4.01, 42.4], [-4.33, 2.84, 42.27], [-2.71, 5.54, 42.16], [-4.3, 6.43, 42.16], [-2.91, 3.92, 41.39], [-1.43, 2.83, 41.37], [0.32, 5.53, 41.28], [-1.48, 6.52, 41.18], [-5.28, 5.19, 39.56], [-3.48, 4.19, 39.47], [-1.86, 6.86, 39.39], [-3.34, 7.92, 39.33], [-0.49, 7.76, 38.59], [-2.26, 1.54, 38.54], [-0.55, 4.15, 38.44], [-2.23, 5.36, 38.36], [-6.03, 4.02, 36.74], [-4.35, 2.82, 36.65], [-2.68, 5.54, 36.56], [-4.29, 6.42, 36.51], [-2.92, 3.92, 35.77], [-1.43, 2.85, 35.71], [0.32, 5.52, 35.62], [-1.48, 6.52, 35.54], [-5.28, 5.19, 33.92], [-3.48, 4.19, 33.83], [-1.86, 6.86, 33.74], [-3.34, 7.92, 33.68], [-0.49, 7.76, 32.95], [-2.26, 1.54, 32.89], [-0.55, 4.15, 32.8], [-2.23, 5.36, 32.71], [-6.03, 4.0, 31.1], [-4.36, 2.81, 31.0], [-2.69, 5.55, 30.91], [-4.29, 6.44, 30.87], [-2.93, 3.92, 30.14], [-1.43, 2.88, 30.14], [0.31, 5.54, 29.98], [-1.51, 6.54, 29.8], [-5.23, 5.09, 28.35], [-3.39, 4.09, 28.15], [-1.92, 6.62, 27.97], [-3.38, 7.75, 27.83], [-0.5, 7.6, 27.04], [-2.1, 1.52, 27.28], [-0.31, 3.98, 26.95], [-2.15, 5.16, 26.93]], "relaxed_positions_A": [[-3.83, 6.55, 6.61], [-1.22, 4.13, 6.6], [-5.49, 5.34, 7.68], [-1.27, 2.67, 7.44], [-5.2, 7.67, 8.4], [0.13, 3.02, 8.42], [-7.08, 5.76, 9.17], [2.01, 4.92, 9.18], [1.69, 2.67, 10.03], [-0.0, 0.0, 10.07], [-0.17, 1.41, 10.97], [-4.9, 9.27, 10.96], [0.6, 3.93, 11.62], [-5.66, 6.75, 11.62], [-1.27, 2.67, 12.53], [-5.49, 5.34, 12.53], [-0.94, 4.9, 13.44], [-4.13, 5.79, 13.44], [-5.4, 8.46, 14.12], [0.33, 2.23, 14.12], [0.0, 0.0, 15.03], [1.69, 2.67, 15.03], [1.51, 4.09, 15.94], [-6.58, 6.59, 15.94], [-3.62, 6.59, 16.62], [-1.45, 4.09, 16.62], [-5.49, 5.34, 17.53], [-1.27, 2.67, 17.53], [-5.16, 7.57, 18.44], [0.09, 3.11, 18.44], [-7.09, 5.79, 19.12], [2.02, 4.9, 19.12], [1.69, 2.67, 20.03], [0.0, 0.0, 20.03], [-0.18, 1.44, 20.89], [-4.9, 9.27, 20.93], [0.56, 3.97, 21.5], [-5.68, 6.77, 21.61], [-1.17, 2.63, 22.51], [-5.55, 5.34, 22.5], [-0.92, 4.9, 23.35], [-4.21, 5.8, 23.43], [-5.25, 8.6, 24.41], [0.54, 2.27, 23.9], [-0.0, 0.2, 24.9], [1.7, 2.77, 25.16], [0.98, 4.36, 25.39], [-6.32, 6.41, 25.41], [-1.3, 1.21, 6.61], [-3.76, 9.47, 6.6], [0.42, 5.34, 7.68], [-3.8, 8.01, 7.44], [-2.67, 2.33, 8.4], [-2.41, 8.36, 8.42], [-1.17, 5.76, 9.17], [-3.91, 4.92, 9.18], [-4.22, 2.67, 10.03], [-2.54, 5.34, 10.07], [-2.7, 6.75, 10.97], [-2.36, 3.93, 10.96], [-5.32, 3.93, 11.62], [0.25, 6.75, 11.62], [-3.8, 8.01, 12.53], [0.42, 5.34, 12.53], [-6.85, 4.9, 13.44], [1.78, 5.79, 13.44], [-2.87, 3.11, 14.12], [-2.2, 7.57, 14.12], [-2.53, 5.34, 15.03], [-4.22, 2.67, 15.03], [-4.4, 4.09, 15.94], [-0.67, 6.59, 15.94], [-1.09, 1.25, 16.62], [-3.98, 9.43, 16.62], [0.42, 5.34, 17.53], [-3.8, 8.01, 17.53], [-2.63, 2.23, 18.44], [-2.44, 8.46, 18.44], [-1.18, 5.79, 19.12], [-3.89, 4.9, 19.12], [-4.22, 2.67, 20.03], [-2.53, 5.34, 20.03], [-2.73, 6.74, 20.96], [-2.36, 3.93, 20.94], [-5.29, 3.89, 21.66], [0.2, 6.8, 21.63], [-3.88, 8.03, 22.59], [0.45, 5.35, 22.45], [-6.94, 4.85, 23.29], [1.87, 5.79, 23.21], [-3.21, 3.09, 24.34], [-2.3, 7.36, 24.51], [-2.54, 5.18, 24.74], [-1.1, 8.13, 25.4], [-5.26, 4.24, 25.85], [-1.15, 1.91, 25.88], [-1.03, 2.59, 45.26], [0.7, 1.59, 45.19], [2.29, 4.3, 44.67], [0.89, 5.27, 44.99], [-8.03, 5.14, 44.29], [-6.37, 4.28, 44.3], [-4.78, 6.82, 44.17], [-6.43, 8.01, 44.01], [-1.8, 1.34, 42.42], [-0.1, 0.17, 42.29], [1.52, 2.87, 42.18], [-0.06, 3.76, 42.18], [-7.12, 6.59, 41.41], [-5.64, 5.5, 41.39], [-3.9, 8.2, 41.3], [-5.7, 9.19, 41.2], [-1.05, 2.52, 39.58], [0.75, 1.52, 39.49], [2.38, 4.19, 39.41], [0.89, 5.26, 39.35], [-4.7, 10.43, 38.61], [-6.47, 4.21, 38.56], [-4.77, 6.83, 38.46], [-6.44, 8.03, 38.38], [-1.8, 1.35, 36.76], [-0.12, 0.15, 36.67], [1.55, 2.88, 36.58], [-0.06, 3.75, 36.53], [-7.13, 6.59, 35.79], [-5.65, 5.52, 35.73], [-3.9, 8.19, 35.64], [-5.7, 9.19, 35.56], [-1.05, 2.52, 33.94], [0.75, 1.52, 33.85], [2.38, 4.19, 33.76], [0.89, 5.26, 33.7], [-4.7, 10.43, 32.97], [-6.47, 4.21, 32.91], [-4.77, 6.83, 32.82], [-6.44, 8.03, 32.73], [-1.79, 1.35, 31.13], [-0.11, 0.14, 31.03], [1.57, 2.89, 30.92], [-0.04, 3.79, 30.9], [-7.13, 6.59, 30.13], [-5.65, 5.52, 30.11], [-3.87, 8.15, 29.91], [-5.66, 9.19, 29.9], [-1.1, 2.57, 28.39], [0.68, 1.49, 28.2], [2.37, 4.18, 28.1], [0.9, 5.3, 28.07], [-4.65, 10.35, 27.26], [-6.44, 4.15, 27.37], [-5.03, 6.71, 26.98], [-6.56, 8.05, 27.18], [-5.25, 5.26, 45.26], [-3.52, 4.26, 45.19], [-1.93, 6.97, 44.67], [-3.34, 7.94, 44.99], [-3.81, 2.47, 44.29], [-2.15, 1.61, 44.3], [-0.56, 4.15, 44.17], [-2.21, 5.34, 44.01], [-6.03, 4.01, 42.42], [-4.32, 2.84, 42.29], [-2.7, 5.54, 42.18], [-4.29, 6.43, 42.18], [-2.9, 3.92, 41.41], [-1.42, 2.83, 41.39], [0.33, 5.53, 41.3], [-1.47, 6.52, 41.2], [-5.27, 5.19, 39.58], [-3.47, 4.19, 39.49], [-1.85, 6.86, 39.41], [-3.33, 7.93, 39.35], [-0.48, 7.76, 38.61], [-2.25, 1.54, 38.56], [-0.54, 4.16, 38.46], [-2.22, 5.36, 38.38], [-6.02, 4.02, 36.76], [-4.34, 2.82, 36.67], [-2.68, 5.55, 36.58], [-4.28, 6.42, 36.53], [-2.91, 3.92, 35.79], [-1.42, 2.85, 35.73], [0.32, 5.52, 35.64], [-1.47, 6.52, 35.56], [-5.27, 5.19, 33.94], [-3.47, 4.19, 33.85], [-1.85, 6.86, 33.76], [-3.33, 7.93, 33.7], [-0.48, 7.76, 32.97], [-2.25, 1.54, 32.91], [-0.54, 4.16, 32.82], [-2.22, 5.36, 32.73], [-6.02, 4.0, 31.11], [-4.35, 2.81, 31.02], [-2.68, 5.55, 30.92], [-4.28, 6.44, 30.88], [-2.92, 3.93, 30.15], [-1.42, 2.87, 30.15], [0.32, 5.54, 29.99], [-1.49, 6.55, 29.81], [-5.22, 5.09, 28.36], [-3.39, 4.09, 28.15], [-1.91, 6.62, 27.98], [-3.38, 7.75, 27.83], [-0.5, 7.6, 27.03], [-2.1, 1.53, 27.28], [-0.3, 3.97, 26.95], [-2.15, 5.16, 26.94]], "largest_force_eV_per_A": 0.063}, "notes_on_the_results": {"warnings": ["The joined cell has rearranged, moving an atom of O in TbAsO₄ by 3.0 Å, and another search could end elsewhere.", "The crystals have begun to react or mix, and the values include that. These atoms have lost at least half of their shortest bonds to their own crystal, and are bonded to the other: 1 O of TbAsO₄ (from As to Ge)."]}, "run_times": ["structure search with the learned potential PET-MAD and D3 (208 atoms): 1,103 s on 16 vCPUs (AMD EPYC).", "r²SCAN+rVV10 potentials and edges of a bulk crystal in our DFT code, 2 runs (12 to 16 atoms): 9 to 10 s each on 16 vCPUs (AMD EPYC).", "HSE06 band edges of a bulk crystal in our DFT code (12 atoms): 72 s on 16 vCPUs (AMD EPYC).", "HSE06 band edges of a bulk crystal in our DFT code (16 atoms): 14 s on 16 vCPUs (AMD EPYC).", "r²SCAN+rVV10 relaxation of a slab in our DFT code, 3 runs (96 to 208 atoms): 108 to 423 s each on 16 vCPUs (Intel Xeon).", "r²SCAN+rVV10 single point of a slab in our DFT code, 3 runs (96 to 208 atoms): 58 to 337 s each on 16 vCPUs (Intel Xeon)."]}